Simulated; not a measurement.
{"series": "Local modes of C_O–C_O in β-Ga₂O₃, by charge", "what_changes": "the charge", "about": "These values are gathered from the members' own records, and the series may have further members that aren't given here. A pair of members is compared in the methods that have both. The methods disagree on it if two put it in opposite orders, each by more than any stated margin, and it's otherwise too close to tell if one is within that margin. Signs are counted likewise. A percentage is null where the mean size is within the margin. Agreement between methods doesn't show that they're right.", "quantities": [{"quantity": "the harmonic wavenumber of the highest local vibrational mode of the defect's light atoms and their neighbours, in cm⁻¹", "methods_and_checks": ["Plane-wave PAW DFT in VASP, by finite displacements, in cells of 64 to 224 sites. Each method relaxes the defect itself, on one fixed lattice. A mode counts as local only outside the host's phonon bands, so a defect with none may still vibrate faster than one whose mode lies in a gap between them. Another method's value is for the mode that is highest in r²SCAN, though it may not be that method's own highest. It's r²SCAN's value times their ratio, which may be from a smaller cell or fewer k-points. A small v is a vacancy. For modes of heavier atoms, r²SCAN passed a check against 45 measured lines in semiconductors, with none in an oxide. It found no mode for one. Its harmonic values of the rest were 2.0% off on average and 9% at worst, and its changes between defects in one host were 8% off, with the right sign in 269 of the 270 that were over 3%. HSE06 was about 2% off, and PBEsol and RPBE 3 to 4% too low."], "members": [{"member": "-2", "note": "In r²SCAN it lies 11% above the host's phonon bands. The light atom with the largest share is C (49%), which is nearest to C at 1.58 Å and Ga at 1.91 Å.", "r²SCAN": 902.0, "HSE06": 940.0, "PBEsol": 928.0, "RPBE": 923.0}, {"member": "-1", "note": "In r²SCAN it lies 38% above the host's phonon bands. The light atom with the largest share is C (50%), which is nearest to C at 1.47 Å and Ga at 1.98 Å.", "r²SCAN": 1119.0, "HSE06": 1164.0, "PBEsol": 1123.0, "RPBE": 1120.0}, {"member": "+1", "note": "In r²SCAN it lies 103% above the host's phonon bands. The light atom with the largest share is C (50%), which is nearest to C at 1.30 Å and Ga at 1.97 Å.", "r²SCAN": 1641.0, "HSE06": 1695.0, "PBEsol": 1612.0, "RPBE": 1609.0}, {"member": "+2", "note": "In r²SCAN it lies 137% above the host's phonon bands. The light atom with the largest share is C (51%), which is nearest to C at 1.25 Å and Ga at 2.02 Å.", "r²SCAN": 1921.0, "HSE06": 1981.0, "PBEsol": 1873.0, "RPBE": 1871.0}], "agreement": {"margin": 10.0, "all methods": {"on_each_member's_sign": {"agree": 4, "disagree": 0}, "on_each_pair's_order": {"agree": 6, "disagree": 0}}, "HSE06 against r²SCAN": {"on_each_member's_sign": {"agree": 4, "disagree": 0}, "on_each_pair's_order": {"agree": 6, "disagree": 0}, "mean_difference": 49.2, "mean_absolute_difference_as_percent_of_the_mean_size": 3.5, "mean_absolute_difference_in_changes_between_members_as_percent_of_their_mean_size": 2.1}, "PBEsol against r²SCAN": {"on_each_member's_sign": {"agree": 4, "disagree": 0}, "on_each_pair's_order": {"agree": 6, "disagree": 0}, "mean_difference": -11.8, "mean_absolute_difference_as_percent_of_the_mean_size": 1.9, "mean_absolute_difference_in_changes_between_members_as_percent_of_their_mean_size": 7.1}, "RPBE against r²SCAN": {"on_each_member's_sign": {"agree": 4, "disagree": 0}, "on_each_pair's_order": {"agree": 6, "disagree": 0}, "mean_difference": -15.0, "mean_absolute_difference_as_percent_of_the_mean_size": 1.9, "mean_absolute_difference_in_changes_between_members_as_percent_of_their_mean_size": 6.9}}}]}